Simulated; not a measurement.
{"formula": "NaRaBO3", "space_group": "C2/m", "property": "orbital make-up of the electronic states", "method": {"name": "r²SCAN, with Löwdin's projections of the states", "program": "our DFT code", "known_error": "In our tests on 61 crystals, our DFT code and VASP agreed within 0.05 eV on a centre and 1 point on a share nine times in ten, but another choice of orbitals often changes a share by 10 to 60% of itself, and typically moves a centre by 0.1 eV, or by 0.3 for an early metal's d and 0.7 for a metal's p."}, "notes": ["Our DFT code projects the states on free atoms' orbitals, made orthogonal by Löwdin's method, and our own script averages over energy, so counts and shares are approximate.", "A shell's centre is the mean energy of the middle 80% of its filled states, over all its element's atoms, and its marks are the means around their 10% and 90% points. Its count includes its share of the bonds, so a formally empty shell has one too.", "What a shell has below the lowest energy that is counted, as in the 2s bands of N, O and F, is left out, so its count can be short.", "Energies are from the valence-band top, and states are counted down to −12 eV. A shell may have gaps between its marks, so its centre is a mean and needn't be a level. Weight in a distant band can pull a mark far out, and the centre too.", "The shares of the highest filled and the lowest empty state are means over any states that are degenerate with them. Those within 0.3 eV can differ, since a flatter band nearby can outweigh that state.", "The empty d shell of Ra is projected on for the shares, and not for the counts.", "The d shell of Ra is wide enough to take in part of the neighbours' states, so its weight in the filled states can be too high.", "The values leave out spin–orbit coupling.", "The remaining notes are on the crystal's structure and ground state.", "Nearly all the compounds of Ra from which the hull is built are copies of like elements' compounds, so a missing competing phase is likelier than usual.", "The gap in r²SCAN is typically 20 to 30% too narrow, by our tests."], "caution": "Some of these results are doubtful; see the notes after them.", "values": {"filled_shells": {"B 2p": {"electrons_per_atom": 1.1, "centre_eV": -3.75, "lower_mark_eV": -6.5, "upper_mark_eV": -3.1}, "O 2p": {"electrons_per_atom": 5.2, "centre_eV": -2.12, "lower_mark_eV": -4.8, "upper_mark_eV": -0.3}}, "shares_within_0.3_eV_of_the_valence_band_top_percent": {"O 2p": 93, "Ra 6d": 3, "the rest": 4}, "shares_within_0.3_eV_of_the_conduction_band_bottom_percent": {"Ra 6d": 24, "O 2p": 2, "the rest": 73}, "shares_of_the_highest_filled_state_percent": {"O 2p": 97, "Ra 6d": 1, "the rest": 2}, "shares_of_the_lowest_empty_state_percent": {"Ra 6d": 22, "O 2p": 1, "the rest": 77}}, "structure": {"cell": {"a": 9.785, "b": 5.669, "c": 6.211, "beta": 97.1}, "sites": [["Na", "2a", 0, 0, 0], ["Na", "2c", 0, 0, 0.5], ["Ra", "4i", 0.3345, 0, 0.2536], ["B", "4i", 0.3313, 0, 0.7487], ["O", "4i", 0.1989, 0, 0.8077], ["O", "8j", 0.1022, 0.2888, 0.282]], "relaxed_in": "r²SCAN", "starting_structure": "a guess, made by putting other elements into another crystal's structure, with its cell estimated from like compounds, by learned potentials and a fit to DFT's volumes"}, "ground_state": {"method": "r²SCAN", "program": "our DFT code", "energy_above_hull_meV_per_atom": 0, "magnetic_order": "none"}, "notes_on_the_results": {"notes": ["The rest of the states lies in shells that aren't named, such as most elements' outer s, or in no orbital, as between the atoms. At the conduction-band bottom it is so large that the named shells are a poor description. Most metals' empty p shells aren't projected on, so their neighbours' counts and shares take in part of that weight."]}, "run_times": {"this_property": ["Our DFT code, r²SCAN single point with density of states, 2 runs (12 atoms, 100 k-points, 1,296-point k-mesh for the density of states): 37 to 43 s each on 16 vCPUs (Intel Xeon).", "Of these, the runs added for the analysis of the shells (methods run: r²SCAN) used 9.9 vCPU-minutes.", "Of these, the runs added for the analysis of the band edges (methods run: r²SCAN) used 11 vCPU-minutes.", "A calculation may also rest on runs that weren't added for it."]}}